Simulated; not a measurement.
{"series": "Adsorption of AlCl3 on monoclinic HfO₂(-111)", "what_changes": "how the surface is ended", "about": "These values are gathered from the members' own records, and the series may have further members that aren't given here. A pair of members is compared in the methods that have both. The methods disagree on it if two put it in opposite orders, each by more than any stated margin, and it's otherwise too close to tell if one is within that margin. Signs are counted likewise. A percentage is null where the mean size is within the margin. Agreement between methods doesn't show that they're right.", "quantities": [{"quantity": "adsorption energy, in eV", "methods_and_checks": ["Plane-wave PAW DFT, with one adsorbate in a periodic slab's cell. A learned potential proposed the poses, r²SCAN+rVV10 relaxed the best, and the other functionals took its lowest structure, which they relaxed again on metals and left as it was elsewhere, so another form may be lower in them. Each value is for the lowest structure found in which the adsorbate stays whole, counted from the clean slab and the free adsorbate, and is negative for binding. A member that reacted in every start, or in effect in its lowest structure, is missing. Reactions weren't searched for and no barrier was calculated, so a member with no remark on a lower product may be only metastable too. Members can also differ in their cell, as each one's coverage shows, and unlike surfaces in their slab's thickness and in how fully they're ended."], "members": [{"member": "bare monoclinic HfO₂(-111)", "note": "0.8 per nm²; Al bonded to the surface's O at 1.74 Å; counted from the monomer, though its vapour can be largely dimers; its class is unchecked against measurements", "r²SCAN+rVV10": -3.6, "rev-vdW-DF2": -3.15, "RPBE-D3": -2.93, "HSE06-D3": -3.79, "ωB97M-V": -3.7}, {"member": "chlorinated monoclinic HfO₂(-111), with 2.3 terminal Cl and 6.9 bridging Cl per nm²", "note": "0.8 per nm²; Al bonded to the surface's Cl at 2.33 Å; counted from the monomer, though its vapour can be largely dimers; its class is unchecked against measurements", "r²SCAN+rVV10": -1.0, "rev-vdW-DF2": -0.88, "RPBE-D3": -0.85, "HSE06-D3": -1.19, "ωB97M-V": -1.05}, {"member": "fluorinated monoclinic HfO₂(-111), with 18.3 F per nm²", "note": "0.8 per nm²; Cl bonded to the surface's Hf at 2.58 Å, with 2 Hf–O and 2 Hf–F bonds of the slab opened; counted from a metastable form of the clean slab; counted from the monomer, though its vapour can be largely dimers; its class is unchecked against measurements", "r²SCAN+rVV10": -1.54, "rev-vdW-DF2": -1.32, "RPBE-D3": -1.22, "HSE06-D3": -1.62, "ωB97M-V": -1.67}, {"member": "hydroxylated monoclinic HfO₂(-111), with 2.3 terminal OH and 2.3 bridging OH per nm²", "note": "0.8 per nm²; Cl bonded to the surface's Hf at 2.62 Å; counted from the monomer, though its vapour can be largely dimers; its class is unchecked against measurements", "r²SCAN+rVV10": -3.42, "rev-vdW-DF2": -2.95, "RPBE-D3": -2.66, "HSE06-D3": -3.66, "ωB97M-V": -3.44}, {"member": "hydroxylated monoclinic HfO₂(-111), with 2.3 terminal OH, 2.3 bridging OH and 2.3 H₂O per nm²", "note": "0.8 per nm²; Cl bonded to the surface's Hf at 2.69 Å, hydrogen-bonded, with 1 Hf–O bond of the slab opened, in effect a displacement, in which a water molecule of the slab has moved to another metal atom; counted from the monomer, though its vapour can be largely dimers; its class is unchecked against measurements; its own record has a doubt", "r²SCAN+rVV10": -3.46, "rev-vdW-DF2": -2.94, "RPBE-D3": -2.59, "HSE06-D3": -3.66, "ωB97M-V": -3.45}], "agreement": {"margin": 0.05, "all methods": {"on_each_member's_sign": {"agree": 5, "disagree": 0}, "on_each_pair's_order": {"agree": 9, "disagree": 0, "too_close_to_tell": 1}}, "rev-vdW-DF2 against r²SCAN+rVV10": {"on_each_member's_sign": {"agree": 5, "disagree": 0}, "on_each_pair's_order": {"agree": 9, "disagree": 0, "too_close_to_tell": 1}, "mean_difference": 0.356, "mean_absolute_difference_as_percent_of_the_mean_size": 13.7, "mean_absolute_difference_in_changes_between_members_as_percent_of_their_mean_size": 14.7}, "RPBE-D3 against r²SCAN+rVV10": {"on_each_member's_sign": {"agree": 5, "disagree": 0}, "on_each_pair's_order": {"agree": 9, "disagree": 0, "too_close_to_tell": 1}, "mean_difference": 0.554, "mean_absolute_difference_as_percent_of_the_mean_size": 21.3, "mean_absolute_difference_in_changes_between_members_as_percent_of_their_mean_size": 26.4}, "HSE06-D3 against r²SCAN+rVV10": {"on_each_member's_sign": {"agree": 5, "disagree": 0}, "on_each_pair's_order": {"agree": 9, "disagree": 0, "too_close_to_tell": 1}, "mean_difference": -0.18, "mean_absolute_difference_as_percent_of_the_mean_size": 6.9, "mean_absolute_difference_in_changes_between_members_as_percent_of_their_mean_size": 4.6}, "ωB97M-V against r²SCAN+rVV10": {"on_each_member's_sign": {"agree": 5, "disagree": 0}, "on_each_pair's_order": {"agree": 9, "disagree": 0, "too_close_to_tell": 1}, "mean_difference": -0.058, "mean_absolute_difference_as_percent_of_the_mean_size": 2.4, "mean_absolute_difference_in_changes_between_members_as_percent_of_their_mean_size": 5.1}}}]}